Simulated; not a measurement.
{"series": "Reactions with Al(CH3)3 in the gas: exchange of ligands, by its Al–CH3, at a precursor's CH2CHCH2", "what_changes": "the precursor, which may be a fragment of one or the product of its earlier exchanges, and may never have been made", "about": "These values are gathered from the members' own records, and the series may have further members that aren't given here. A pair of members is compared in the methods that have both. The methods disagree on it if two put it in opposite orders, each by more than any stated margin, and it's otherwise too close to tell if one is within that margin. Signs are counted likewise. A percentage is null where the mean size is within the margin. Agreement between methods doesn't show that they're right.", "quantities": [{"quantity": "the reaction's enthalpy at 298 K, in kJ/mol", "methods_and_checks": ["Single points in def2-TZVPD in PySCF, on ωB97X-D3(BJ) structures (or in a few cases ωB97X-V's) that the learned potential OrbMol-v2 proposed, with harmonic thermal terms. Each is one reaction of free molecules in the gas, which was listed by rule, and the pair may react faster in another way. Against measurements on small molecules, ωB97M-V missed three of our five marks. Its reaction enthalpies are off by 7 kJ/mol on average (8%) in 27 cases with no transition metal, which passed, and by 20 (24%) in 14 with one, which missed. Its 16 rates of abstraction are off threefold on average, which passed. Its 12 other rates are off twentyfold, and their changes between like cases by 106%, which missed. The worst are its only two of transition metals: Ti(NMe2)4 with NH3 is ten million times too slow, for no known reason, and Fe(CO)4 with H2, which changes spin, 20,000 times too fast. Its 20 activation energies are off by 7 kJ/mol (42%), which missed. In that order CCSD(T), which lacks that Ti case, is off by 6%, 16%, elevenfold, eightfold and 21%. Four more cases have no calculated rate. Nearly all the rates are of silanes and germanes, and none is of Mo, W, Ru, Rh or Ir, nor of an exchange between centres, a silylation, an addition to an oxo or a transfer of O."], "members": [{"member": "Co(CH2CHCH2)(CO)3 + Al(CH3)3 → Co(CH3)(CO)3 + Al(CH2CHCH2)(CH3)2", "note": "Its own record has doubts.", "ωB97M-V": 103.6, "PW6B95-D3(BJ)": 95.8, "PBE0-D3(BJ)": 102.2, "r²SCAN-D4": 120.3}, {"member": "Ir(CH2CHCH2)(CO)3 + Al(CH3)3 → Ir(CH3)(CO)3 + Al(CH2CHCH2)(CH3)2", "note": "Its own record has doubts.", "ωB97M-V": 47.2, "PW6B95-D3(BJ)": 36.7, "PBE0-D3(BJ)": 46.5, "r²SCAN-D4": 43.9}, {"member": "Mo(CH2CHCH2)4 + Al(CH3)3 → Mo(CH2CHCH2)3(CH3) + Al(CH2CHCH2)(CH3)2", "note": "Its own record has doubts.", "ωB97M-V": 73.7, "PW6B95-D3(BJ)": 80.4, "PBE0-D3(BJ)": 69.6, "r²SCAN-D4": 61.6}, {"member": "Mo(CH2CHCH2)Cp(CO)2 + Al(CH3)3 → Mo(CH3)Cp(CO)2 + Al(CH2CHCH2)(CH3)2 (Cp is cyclopentadienyl, C5H5)", "ωB97M-V": 151.2, "PW6B95-D3(BJ)": 152.6, "PBE0-D3(BJ)": 158.2, "r²SCAN-D4": 150.8}, {"member": "Ni(CH2CHCH2)2 + Al(CH3)3 → Ni(CH2CHCH2)(CH3) + Al(CH2CHCH2)(CH3)2", "note": "Its own record has doubts.", "ωB97M-V": 136.0, "PW6B95-D3(BJ)": 136.0, "PBE0-D3(BJ)": 137.4, "r²SCAN-D4": 147.7}, {"member": "Ni(CH2CHCH2)Cp + Al(CH3)3 → Ni(CH3)Cp + Al(CH2CHCH2)(CH3)2 (Cp is cyclopentadienyl, C5H5) (Ni(CH3)Cp as a triplet)", "note": "Its own record has doubts.", "ωB97M-V": 96.7, "PW6B95-D3(BJ)": 95.2, "PBE0-D3(BJ)": 93.3, "r²SCAN-D4": 135.4}, {"member": "Pt(CH2CHCH2)2 + Al(CH3)3 → Pt(CH2CHCH2)(CH3) + Al(CH2CHCH2)(CH3)2", "note": "Its own record has doubts.", "ωB97M-V": 118.4, "PBE0-D3(BJ)": 114.5, "r²SCAN-D4": 109.4}, {"member": "Rh(CH2CHCH2)(CO)2 + Al(CH3)3 → Rh(CH3)(CO)2 + Al(CH2CHCH2)(CH3)2", "ωB97M-V": 151.8, "PW6B95-D3(BJ)": 149.1, "PBE0-D3(BJ)": 149.4, "r²SCAN-D4": 149.9}, {"member": "Rh(CH2CHCH2)3 + Al(CH3)3 → Rh(CH2CHCH2)2(CH3) + Al(CH2CHCH2)(CH3)2", "note": "Its own record has doubts.", "ωB97M-V": 72.6, "PW6B95-D3(BJ)": 64.8, "PBE0-D3(BJ)": 66.3, "r²SCAN-D4": 63.1}, {"member": "Ru(CH2CHCH2)2(cod) + Al(CH3)3 → Ru(CH2CHCH2)(CH3)(cod) + Al(CH2CHCH2)(CH3)2 (cod is 1,5-cyclooctadiene, C8H12)", "note": "Its own record has doubts.", "ωB97M-V": 128.5, "PW6B95-D3(BJ)": 126.2, "PBE0-D3(BJ)": 119.9, "r²SCAN-D4": 116.7}], "agreement": {"margin": 4.0, "all methods": {"on_each_member's_sign": {"agree": 10, "disagree": 0}, "on_each_pair's_order": {"agree": 36, "disagree": 4, "too_close_to_tell": 5}}, "PBE0-D3(BJ) against ωB97M-V": {"on_each_member's_sign": {"agree": 10, "disagree": 0}, "on_each_pair's_order": {"agree": 43, "disagree": 0, "too_close_to_tell": 2}, "mean_difference": -2.24, "mean_absolute_difference_as_percent_of_the_mean_size": 3.6, "mean_absolute_difference_in_changes_between_members_as_percent_of_their_mean_size": 11.5}, "r²SCAN-D4 against ωB97M-V": {"on_each_member's_sign": {"agree": 10, "disagree": 0}, "on_each_pair's_order": {"agree": 36, "disagree": 4, "too_close_to_tell": 5}, "mean_difference": 1.91, "mean_absolute_difference_as_percent_of_the_mean_size": 10.7, "mean_absolute_difference_in_changes_between_members_as_percent_of_their_mean_size": 41.3}, "PW6B95-D3(BJ) against ωB97M-V": {"on_each_member's_sign": {"agree": 9, "disagree": 0}, "on_each_pair's_order": {"agree": 33, "disagree": 0, "too_close_to_tell": 3}, "mean_difference": -2.72, "mean_absolute_difference_as_percent_of_the_mean_size": 4.2, "mean_absolute_difference_in_changes_between_members_as_percent_of_their_mean_size": 14.0}}}, {"quantity": "the enthalpy of the fastest path's highest saddle over the free reactants at 298 K, in kJ/mol", "methods_and_checks": ["Single points in def2-TZVPD in PySCF, on ωB97X-D3(BJ) structures (or in a few cases ωB97X-V's) that the learned potential OrbMol-v2 proposed, with harmonic thermal terms. Each is one reaction of free molecules in the gas, which was listed by rule, and the pair may react faster in another way. Against measurements on small molecules, ωB97M-V missed three of our five marks. Its reaction enthalpies are off by 7 kJ/mol on average (8%) in 27 cases with no transition metal, which passed, and by 20 (24%) in 14 with one, which missed. Its 16 rates of abstraction are off threefold on average, which passed. Its 12 other rates are off twentyfold, and their changes between like cases by 106%, which missed. The worst are its only two of transition metals: Ti(NMe2)4 with NH3 is ten million times too slow, for no known reason, and Fe(CO)4 with H2, which changes spin, 20,000 times too fast. Its 20 activation energies are off by 7 kJ/mol (42%), which missed. In that order CCSD(T), which lacks that Ti case, is off by 6%, 16%, elevenfold, eightfold and 21%. Four more cases have no calculated rate. Nearly all the rates are of silanes and germanes, and none is of Mo, W, Ru, Rh or Ir, nor of an exchange between centres, a silylation, an addition to an oxo or a transfer of O."], "members": [{"member": "Ir(CH2CHCH2)(CO)3 + Al(CH3)3 → Ir(CH3)(CO)3 + Al(CH2CHCH2)(CH3)2", "note": "Its own record has doubts.", "ωB97M-V": 64.7, "PW6B95-D3(BJ)": 58.2, "PBE0-D3(BJ)": 48.7, "r²SCAN-D4": 42.7}, {"member": "Mo(CH2CHCH2)4 + Al(CH3)3 → Mo(CH2CHCH2)3(CH3) + Al(CH2CHCH2)(CH3)2", "note": "Its own record has doubts.", "ωB97M-V": 85.0, "PW6B95-D3(BJ)": 73.1, "PBE0-D3(BJ)": 69.8, "r²SCAN-D4": 63.2}, {"member": "Pt(CH2CHCH2)2 + Al(CH3)3 → Pt(CH2CHCH2)(CH3) + Al(CH2CHCH2)(CH3)2", "note": "Its own record has doubts.", "ωB97M-V": 20.4, "PW6B95-D3(BJ)": 19.4, "PBE0-D3(BJ)": 13.3, "r²SCAN-D4": 13.3}, {"member": "Rh(CH2CHCH2)(CO)2 + Al(CH3)3 → Rh(CH3)(CO)2 + Al(CH2CHCH2)(CH3)2", "ωB97M-V": 27.4, "PW6B95-D3(BJ)": 24.9, "PBE0-D3(BJ)": 20.4, "r²SCAN-D4": 16.7}, {"member": "Rh(CH2CHCH2)3 + Al(CH3)3 → Rh(CH2CHCH2)2(CH3) + Al(CH2CHCH2)(CH3)2", "note": "Its own record has doubts.", "ωB97M-V": 52.0, "PW6B95-D3(BJ)": 46.0, "PBE0-D3(BJ)": 50.6, "r²SCAN-D4": 56.4}, {"member": "Ru(CH2CHCH2)2(cod) + Al(CH3)3 → Ru(CH2CHCH2)(CH3)(cod) + Al(CH2CHCH2)(CH3)2 (cod is 1,5-cyclooctadiene, C8H12)", "note": "Its own record has doubts.", "ωB97M-V": 97.8, "PW6B95-D3(BJ)": 92.0, "PBE0-D3(BJ)": 101.1, "r²SCAN-D4": 104.5}], "agreement": {"margin": 4.0, "all methods": {"on_each_member's_sign": {"agree": 6, "disagree": 0}, "on_each_pair's_order": {"agree": 13, "disagree": 1, "too_close_to_tell": 1}}, "PW6B95-D3(BJ) against ωB97M-V": {"on_each_member's_sign": {"agree": 6, "disagree": 0}, "on_each_pair's_order": {"agree": 15, "disagree": 0}, "mean_difference": -5.62, "mean_absolute_difference_as_percent_of_the_mean_size": 9.7, "mean_absolute_difference_in_changes_between_members_as_percent_of_their_mean_size": 11.7}, "PBE0-D3(BJ) against ωB97M-V": {"on_each_member's_sign": {"agree": 6, "disagree": 0}, "on_each_pair's_order": {"agree": 14, "disagree": 0, "too_close_to_tell": 1}, "mean_difference": -7.23, "mean_absolute_difference_as_percent_of_the_mean_size": 14.4, "mean_absolute_difference_in_changes_between_members_as_percent_of_their_mean_size": 24.1}, "r²SCAN-D4 against ωB97M-V": {"on_each_member's_sign": {"agree": 6, "disagree": 0}, "on_each_pair's_order": {"agree": 13, "disagree": 1, "too_close_to_tell": 1}, "mean_difference": -8.42, "mean_absolute_difference_as_percent_of_the_mean_size": 20.9, "mean_absolute_difference_in_changes_between_members_as_percent_of_their_mean_size": 39.4}}}]}